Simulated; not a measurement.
{"material": "amorphous Si₃₈Sr₃₁Mg₂₂La₉ oxynitride with 7% N", "family": "silicate, aluminate and oxynitride glasses", "design": {"Al": 0, "Mg": 22, "Sr": 31, "La": 9, "Y": 0, "Sc": 0, "Ta": 0, "Ti": 0, "nitrogen": 7}, "nominal_atomic_percent": {"Si": 15.99, "Sr": 13.04, "Mg": 9.26, "La": 3.79, "O": 53.87, "N": 4.05}, "method": "One small cell of this glass, which a learned potential quenched from the melt. r²SCAN in the DFT code relaxed the atoms without spin, in a cell whose volume the potential had set, and HSE06 was run on the result. A gap lies between a cell's highest filled and lowest empty levels at Γ, so tail and defect states count. The formation energy is from the elements' crystals and O₂ and N₂ molecules, with no correction. The quench is many orders of magnitude faster than any real melt's, and the glass has no hydrogen or pores, so a deposited film may be denser or lighter. This composition may crystallise, unmix or lose nitrogen when it is really melted.", "check_against_measurements": "None of these values has been checked against measurements.", "atoms_in_the_cell": {"La": 3, "Mg": 7, "N": 3, "O": 41, "Si": 12, "Sr": 10}, "shows_crystalline_order": false, "formation_energy_ev_per_atom": -3.015, "r2scan_gap_ev": 3.215, "hse06_gap_ev": 4.086, "relaxation": {"converged": true, "steps": 7, "energy_change_ev": -0.102, "largest_force_left_ev_per_angstrom": 0.053}, "structure_from_the_learned_potential": {"cubic_cell_side_angstrom": 10.315, "positions_angstrom": {"La": [[0.94, 2.525, 9.549], [6.364, 4.952, 4.39], [4.262, 10.24, 7.423]], "Mg": [[8.844, 10.283, 4.081], [8.082, 0.414, 7.375], [5.967, 9.26, 5.044], [0.879, 1.783, 5.562], [1.569, 7.348, 1.604], [10.101, 5.222, 5.925], [3.826, 3.511, 6.274]], "N": [[0.615, 2.041, 1.456], [3.03, 7.108, 3.472], [4.07, 5.486, 5.684]], "O": [[0.527, 6.637, 10.132], [5.188, 5.666, 2.377], [5.122, 9.791, 9.541], [9.369, 4.261, 9.942], [0.522, 0.664, 3.984], [8.705, 5.975, 4.648], [6.982, 9.82, 3.506], [4.814, 2.62, 7.831], [2.7, 4.108, 8.25], [9.195, 0.122, 2.105], [9.922, 5.767, 7.783], [3.44, 7.188, 0.847], [1.819, 9.349, 7.056], [0.021, 6.764, 2.688], [4.356, 0.002, 5.026], [10.114, 3.385, 5.225], [5.259, 8.299, 2.238], [4.974, 2.757, 4.576], [8.081, 3.2, 3.577], [0.374, 1.337, 7.411], [1.282, 9.46, 1.929], [6.526, 9.664, 6.866], [2.47, 4.449, 3.668], [9.384, 8.467, 4.624], [1.191, 0.003, 9.462], [9.518, 9.368, 7.908], [4.216, 7.71, 7.464], [3.256, 2.338, 10.072], [5.966, 7.317, 5.309], [8.211, 6.723, 9.541], [6.13, 5.949, 7.485], [5.869, 1.373, 0.987], [1.445, 6.189, 5.499], [7.659, 3.762, 6.12], [8.477, 1.271, 5.541], [4.972, 4.39, 9.841], [7.522, 0.97, 9.272], [7.834, 7.518, 2.578], [7.092, 9.311, 0.761], [3.38, 1.329, 2.972], [2.811, 1.914, 5.659]], "Si": [[9.106, 7.205, 3.634], [5.021, 6.654, 6.503], [3.91, 1.493, 4.469], [8.538, 2.845, 5.12], [3.973, 3.394, 9.031], [0.673, 10.112, 7.93], [9.576, 5.825, 9.421], [6.815, 8.781, 2.306], [6.362, 0.287, 10.22], [4.214, 6.98, 2.302], [2.766, 5.792, 4.547], [0.465, 0.576, 2.312]], "Sr": [[8.095, 7.532, 6.939], [4.128, 3.385, 1.918], [2.051, 6.571, 7.976], [8.167, 2.192, 1.385], [5.579, 6.981, 9.745], [1.631, 8.806, 4.615], [9.5, 8.844, 0.154], [0.267, 4.201, 2.859], [7.035, 3.891, 8.419], [3.367, 0.009, 0.975]]}}, "structure_relaxed_by_dft": {"cubic_cell_side_angstrom": 10.315, "positions_angstrom": {"La": [[0.931, 2.547, 9.525], [6.358, 4.915, 4.413], [4.259, 10.285, 7.419]], "Mg": [[8.831, 10.292, 4.075], [8.081, 0.403, 7.4], [5.969, 9.274, 5.035], [0.896, 1.771, 5.578], [1.599, 7.347, 1.664], [10.098, 5.216, 5.92], [3.791, 3.535, 6.282]], "N": [[0.642, 2.021, 1.437], [3.032, 7.116, 3.472], [4.077, 5.485, 5.671]], "O": [[0.491, 6.613, 10.115], [5.182, 5.63, 2.434], [5.116, 9.859, 9.561], [9.309, 4.257, 9.938], [0.512, 0.674, 3.992], [8.702, 5.972, 4.644], [6.976, 9.821, 3.506], [4.802, 2.62, 7.824], [2.698, 4.113, 8.207], [9.203, 0.139, 2.105], [9.896, 5.744, 7.775], [3.453, 7.126, 0.856], [1.801, 9.338, 7.04], [0.044, 6.751, 2.716], [4.388, 0.042, 5.05], [10.121, 3.37, 5.265], [5.29, 8.259, 2.233], [4.948, 2.797, 4.548], [8.128, 3.143, 3.596], [0.407, 1.327, 7.436], [1.283, 9.452, 1.962], [6.532, 9.67, 6.866], [2.476, 4.453, 3.657], [9.376, 8.47, 4.616], [1.203, 10.275, 9.471], [9.519, 9.361, 7.923], [4.208, 7.715, 7.45], [3.251, 2.353, 10.044], [5.961, 7.337, 5.308], [8.171, 6.715, 9.503], [6.134, 5.948, 7.451], [5.902, 1.435, 0.98], [1.45, 6.174, 5.495], [7.653, 3.723, 6.132], [8.512, 1.249, 5.58], [4.948, 4.411, 9.81], [7.544, 0.96, 9.286], [7.867, 7.531, 2.565], [7.1, 9.336, 0.774], [3.371, 1.326, 2.979], [2.821, 1.916, 5.665]], "Si": [[9.117, 7.201, 3.635], [5.014, 6.663, 6.487], [3.914, 1.512, 4.467], [8.552, 2.814, 5.149], [3.96, 3.409, 9.006], [0.68, 10.095, 7.938], [9.534, 5.816, 9.407], [6.829, 8.778, 2.309], [6.369, 0.317, 10.243], [4.231, 6.96, 2.311], [2.771, 5.793, 4.54], [0.472, 0.577, 2.322]], "Sr": [[8.086, 7.537, 6.907], [4.124, 3.381, 1.914], [2.031, 6.583, 7.95], [8.211, 2.217, 1.359], [5.571, 6.995, 9.708], [1.63, 8.808, 4.615], [9.497, 8.835, 0.166], [0.284, 4.163, 2.885], [6.989, 3.884, 8.418], [3.305, 0.088, 0.934]]}}, "run_times": ["a learned potential's quench at 7 K/ps in LAMMPS, 4 melts to a run, 4 runs (399 to 402 atoms): 2,130 to 3,711 s each on 4 vCPUs (AMD EPYC).", "a learned potential's quench of 6 small cells in LAMMPS (79 atoms): 221 s on 4 vCPUs (AMD EPYC).", "r²SCAN relaxation, 6 runs (76 to 80 atoms): 43 to 130 s each on 16 vCPUs (Intel Xeon).", "r²SCAN single point, 6 runs (76 to 80 atoms): 6 to 19 s each on 16 vCPUs (AMD EPYC, Intel Xeon).", "HSE06 single point, 6 runs (76 to 80 atoms): 26 to 40 s each on 16 vCPUs (Intel Xeon)."]}